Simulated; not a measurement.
{"material": "P4₂/nmc ZrO₂(100) on Pm-3m LaAlO₃(110)", "family": "junctions of semiconductors and insulators", "design": {"substrate": "LaAlO3 Pm-3m", "film": "ZrO2 P4_2/nmc", "fit": 1}, "method": "One abrupt interface between two stoichiometric slabs in vacuum, at 0 K, with the film strained to the substrate. Indices are on the axes of each space group's standard setting. Each crystal was relaxed beforehand in r²SCAN+rVV10 in VASP. The learned potential PET-MAD ranked its faces and endings, and with D3 chose the arrangement, and but for magnetic metals and some other magnets set the film's thinning and inner displacements and each slab's far face, which DFT holds as they are. r²SCAN+rVV10 in our DFT code (PAW, 480 eV, dipole correction) relaxed up to 6 Å on each side of the interface, and the same atoms of each slab alone, for up to three pairs of endings. The values are those of the pair with the highest work of separation less the cost of its two cuts, which is the potential's less what the bare slabs gain in DFT. Band edges are those of the unstrained bulk crystals in HSE06, plus any spin–orbit shift from r²SCAN in VASP, lined up by the atoms' potentials in each slab's middle, and followed to the interface along any field there.", "check_against_measurements": {"summary": "The valence offsets were compared with published measurements on 103 pairs, whatever face was measured, and the conduction offsets on 40, many of them derived from measured gaps. They were 0.91 and 0.93 eV off (root mean square). Half of the valence offsets were within 0.38 eV, but 19 missed by over 1 eV, and the worst by 3.9 eV. Sorted afterwards, those with a face that is said to be made neutral by a partly filled plane, or with a warning of a field, did no better than predicting no change, and those with a gap of over 6 eV were about 1.2 eV off. The work and the dipole are unchecked. About a fifth of the library was added after this comparison: most of its magnets, ordered alloys and semimetals, every crystal of over 24 atoms, and those with Pr, Nd or a noble gas.", "properties": {"valence offset": {"bar": "missed, with a mean error in a change of 0.92 eV, against a bar of 0.35 and 1.76 for predicting no change", "least_change_taken_as_resolved": "0.95 eV"}, "conduction offset": {"bar": "missed, with a mean error in a change of 0.70 eV, against a bar of 0.35 and 1.42 for predicting no change", "least_change_taken_as_resolved": "0.95 eV"}}}, "warnings": ["Nothing tests how far the two crystals would react in time, or whether this interface could be grown. Other faces, endings or oxygen contents can give very different values."], "caution": "Some of these results are doubtful; see the notes after them.", "substrate": {"formula": "LaAlO3", "space_group": "Pm-3m", "lattice_lengths_A": [3.775, 3.775, 3.775], "face": "(110)", "cells_in_the_ending": 1, "outer_planes_before_relaxing": "O, LaAlO at 1.3 Å, O₂ at 2.7 Å (the cut goes through a plane of O₂, and leaves it partly filled, with O)", "on_the_relaxed_bare_face": "each element's outermost atom lies at a depth of 0.0 Å for O, 0.9 Å for La and 1.1 Å for Al", "hse06_gap_eV": 4.87, "r2scan_rvv10_gap_without_spin_orbit_coupling_eV": 4.0, "spin_orbit_coupling_included": true, "bare_ionisation_energy_eV": 7.4, "bare_electron_affinity_eV": 2.53}, "film": {"formula": "ZrO2", "space_group": "P4_2/nmc", "lattice_lengths_A": [3.596, 3.596, 5.201], "face": "(100)", "cells_in_the_ending": 1, "outer_planes_before_relaxing": "ZrO₂, ZrO₂ at 1.8 Å", "on_the_relaxed_bare_face": "each element's outermost atom lies at a depth of 0.0 Å for O and 0.3 Å for Zr", "note": "The lattice lengths are the unstrained crystal's, and the bare levels the strained film's.", "hse06_gap_eV": 5.69, "r2scan_rvv10_gap_without_spin_orbit_coupling_eV": 4.58, "spin_orbit_coupling_included": true, "bare_ionisation_energy_eV": 6.86, "bare_electron_affinity_eV": 1.17}, "fit": "1 cell of ZrO₂(100) on 1 of LaAlO₃(110), with [010] along [001], in 20.2 Å² and 68 atoms; the film is strained by +5.0% and +2.6% in the plane and −2.8% along its normal", "values": {"valence_offset_eV": 0.38, "conduction_offset_eV": 1.2, "work_of_separation_J_per_m2": 2.27, "shortest_distance_across_A": 2.07, "interface_dipole_eV": -0.16, "alignment": "staggered (type II), with the lower conduction edge in LaAlO₃ and the higher valence edge in ZrO₂"}, "standard_errors": {}, "definitions": {"valence_offset_eV": "The film's valence edge less the substrate's.", "conduction_offset_eV": "The film's conduction edge less the substrate's.", "work_of_separation_J_per_m2": "The energy to part the interface into two relaxed slabs, with the film still strained.", "shortest_distance_across_A": "The shortest distance between an atom of the substrate and one of the film.", "interface_dipole_eV": "How far joining raises the film's levels against the substrate's, from where a common vacuum level puts them."}, "search": ["the learned potential PET-MAD, with D3's dispersion, relaxed 32 placings, and has a work of separation of 2.40 J/m² for this one", "LaAlO₃ ends, before relaxing and in one cell of its face, in O, LaAlO at 1.3 Å, O₂ at 2.7 Å (the cut goes through a plane of O₂, and leaves it partly filled, with O)", "ZrO₂ ends, before relaxing and in one cell of its face, in ZrO₂, ZrO₂ at 1.8 Å"], "other_endings": [], "bonding": "shortest distance across 2.07 Å (Zr–O, the film's atom first); contacts within 1.17 times their covalent radii and 0.7 Å of both atoms' shortest: Zr–O 5.0 per nm² at 2.07 Å, O–La 5.0 per nm² at 2.44 Å", "structure": {"cell_A": [[3.775, 0.0, 0.0], [0.0, 5.338, 0.0], [0.0, 0.0, 51.2]], "symbols": "O La Al O O O La Al O O O La Al O O O La Al O O O La Al O O O La Al O O O La Al O O Zr O O Zr O O Zr O O Zr O O Zr O O Zr O O Zr O O Zr O O Zr O O Zr O O Zr O O", "substrate_atoms": 35, "positions_from_the_learned_potential_A": [[1.89, 4.32, 6.89], [0.0, 5.28, 7.86], [1.89, 2.82, 7.97], [0.0, 2.53, 7.79], [1.89, 1.28, 9.1], [1.89, 3.9, 9.42], [3.77, 2.65, 10.6], [1.89, 0.0, 10.58], [0.0, 0.02, 10.58], [1.89, 4.06, 11.98], [1.89, 1.38, 11.87], [0.0, 0.0, 13.25], [1.89, 2.67, 13.25], [0.0, 2.67, 13.25], [1.89, 1.33, 14.59], [1.89, 4.0, 14.59], [0.0, 2.67, 15.92], [1.89, 0.0, 15.92], [0.0, 0.0, 15.92], [1.89, 4.0, 17.26], [1.89, 1.33, 17.26], [0.0, 0.0, 18.59], [1.89, 2.67, 18.59], [0.0, 2.67, 18.59], [1.89, 1.4, 20.0], [1.89, 4.07, 19.84], [3.77, 2.67, 21.19], [1.89, 5.32, 21.29], [0.0, 0.02, 21.24], [1.89, 3.83, 22.37], [1.89, 1.12, 22.86], [0.0, 0.01, 24.2], [1.88, 2.73, 23.75], [3.77, 2.53, 23.89], [1.9, 4.06, 24.99], [1.9, 3.62, 44.01], [0.04, 2.56, 44.31], [0.12, 5.02, 44.3], [0.06, 1.03, 42.82], [1.93, 2.2, 42.56], [1.98, 4.93, 42.51], [1.92, 4.01, 40.64], [0.05, 3.16, 40.61], [0.09, 0.47, 40.8], [0.06, 1.49, 39.01], [1.95, 2.44, 39.01], [1.95, 5.12, 39.01], [1.95, 4.08, 37.26], [0.06, 3.13, 37.26], [0.06, 0.45, 37.27], [0.06, 1.49, 35.52], [1.95, 2.44, 35.51], [1.95, 5.12, 35.51], [1.95, 4.08, 33.77], [0.06, 3.13, 33.77], [0.06, 0.45, 33.77], [0.06, 1.49, 32.02], [1.95, 2.44, 32.02], [1.95, 5.12, 32.02], [2.06, 4.02, 30.35], [0.13, 3.14, 30.35], [3.71, 0.47, 30.26], [0.17, 1.29, 28.37], [2.06, 2.3, 28.57], [1.79, 5.05, 28.55], [2.17, 3.83, 27.02], [0.22, 2.92, 26.96], [3.57, 0.2, 26.61]], "relaxed_positions_A": [[1.89, 4.32, 6.89], [0.0, 5.28, 7.86], [1.89, 2.82, 7.97], [0.0, 2.53, 7.79], [1.89, 1.28, 9.1], [1.89, 3.9, 9.42], [3.77, 2.65, 10.6], [1.89, 0.0, 10.58], [0.0, 0.02, 10.58], [1.89, 4.06, 11.98], [1.89, 1.38, 11.87], [0.0, 0.0, 13.25], [1.89, 2.67, 13.25], [0.0, 2.67, 13.25], [1.89, 1.33, 14.59], [1.89, 4.0, 14.59], [0.0, 2.67, 15.92], [1.89, 0.0, 15.92], [0.0, 0.0, 15.92], [1.89, 4.0, 17.26], [1.89, 1.33, 17.26], [0.0, 0.0, 18.59], [1.89, 2.67, 18.59], [0.0, 2.67, 18.59], [1.89, 1.4, 20.01], [1.89, 4.07, 19.85], [3.77, 2.66, 21.21], [1.89, 5.31, 21.29], [0.0, 0.02, 21.25], [1.89, 3.83, 22.39], [1.89, 1.11, 22.87], [0.0, -0.01, 24.19], [1.89, 2.72, 23.76], [3.78, 2.52, 23.89], [1.9, 4.04, 25.0], [1.91, 3.64, 44.01], [0.04, 2.57, 44.32], [0.12, 5.03, 44.31], [0.06, 1.04, 42.83], [1.93, 2.22, 42.57], [1.98, 4.95, 42.52], [1.93, 4.02, 40.65], [0.05, 3.18, 40.62], [0.09, 0.49, 40.81], [0.06, 1.51, 39.02], [1.95, 2.46, 39.02], [1.95, 5.14, 39.02], [1.95, 4.1, 37.27], [0.06, 3.15, 37.27], [0.06, 0.47, 37.27], [0.06, 1.51, 35.52], [1.95, 2.46, 35.52], [1.95, 5.14, 35.52], [1.95, 4.1, 33.78], [0.06, 3.15, 33.78], [0.06, 0.47, 33.78], [0.06, 1.51, 32.03], [1.95, 2.46, 32.03], [1.95, 5.14, 32.03], [2.05, 4.04, 30.36], [0.12, 3.16, 30.36], [3.72, 0.48, 30.27], [0.16, 1.31, 28.38], [2.06, 2.33, 28.58], [1.8, 5.08, 28.56], [2.15, 3.85, 27.04], [0.21, 2.94, 26.98], [3.58, 0.22, 26.61]], "largest_force_eV_per_A": 0.031}, "notes_on_the_results": {"warnings": ["LaAlO₃'s bare levels, and so the dipole, are those of its partly filled plane, and may be far from a real surface's. So may the line-up, where the crystals hardly bond."]}, "run_times": ["structure search with the learned potential PET-MAD and D3 (68 atoms): 219 s on 16 vCPUs (AMD EPYC).", "r²SCAN+rVV10 potentials and edges of a bulk crystal in our DFT code, 2 runs (5 to 6 atoms): 4 s each on 16 vCPUs (AMD EPYC).", "HSE06 band edges of a bulk crystal in our DFT code, 2 runs (5 to 6 atoms): 5 to 6 s each on 16 vCPUs (AMD EPYC).", "r²SCAN+rVV10 relaxation of a slab in our DFT code, 3 runs (33 to 68 atoms): 31 to 50 s each on 16 vCPUs (AMD EPYC).", "r²SCAN+rVV10 single point of a slab in our DFT code, 3 runs (33 to 68 atoms): 11 to 33 s each on 16 vCPUs (AMD EPYC)."]}